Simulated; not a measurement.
{"subject": "Diffusion of B as an interstitial along the coincidence interface of Al3Sc(111) with Ti-terminated TiN(111)", "series": ["Interstitials diffusing along the coincidence interface of Al3Sc(111) with Ti-terminated TiN(111), in which the moving element changes", "Diffusion of B as an interstitial along interfaces of Al3Sc (L12), in which the liner or cap changes"], "method": "Plane-wave PAW r²SCAN, at a cutoff of 510 eV, with no spin–orbit coupling, zero-point energy, tunnelling or entropy. The periodic cell has 156 sites and one defect, 10.0 Å from its images. Its size is fixed, as are the atoms at its second interface, 14.3 Å away through the Al3Sc and 9.7 Å on the other side. The perfect crystal's cell has 108 sites, and meshes that are about as dense. A learned potential proposed the defect's forms and the hops between them, some of several atoms at once, from 4.5 Å into the Al3Sc, where heights are negative, to 1.0 Å beyond the interface. The guest wasn't tried on the sites of the TiN or inside that, where it may lie lower. An optimiser of ours then relaxed on r²SCAN's forces the forms that might be lowest, and the forms and saddles of the lowest routes, aiming at 0.03 eV/Å, on 4 k-points and with a Gaussian smearing of 0.25 eV. Those runs had no spin. Hops in which atoms pass from site to site in a ring round the cell, or that take an antisite about half its width from the rest of the defect, were left out. Each relaxed hop was traced from end to end, in steps that move no atom by more than about 1 Å, so a short one may have no points but its ends and its top. No frequencies were calculated. Each energy is a single point on 28 k-points, with a search for lower electronic states, extrapolated from a smearing of 0.15 eV. There the program solves a few k-points and interpolates to the rest, and the search's trials take a coarser mesh. The other methods are such single points on r²SCAN's deciding structures, on 28 k-points, scaled to their own volume of Al3Sc: PBEsol (480 eV, lengths × 0.9961) and RPBE (480 eV, lengths × 1.0128). Lengths, charges and moments are r²SCAN's. A route is a chain of hops that carries B on without end, at least partly along the named direction, and its migration barrier is its highest point over that defect's lowest form. Each migration barrier counts from the lowest state in its own cell, so where the interface binds the mover it can have a higher one than the crystal and still carry more.", "known_errors": "In random cases without a gap, a second search, twice as hard and on another potential, changed the easiest direction's value by 0.03 eV on average (2% of the mean value), and by over 0.1 eV in 4 of 32, and the other direction's by 0.02 eV on average (1% of the mean value), and by over 0.1 eV in 3 of 32. In tests, mostly of metals' grain boundaries, a new search in a cell of about twice the area changed the easiest direction's value by 0.15 eV on average (8% of the mean value), and by over 0.1 eV in 7 of 12, and the other direction's by 0.13 eV on average (6% of the mean value), and by over 0.1 eV in 3 of 11. One ordered boundary or interface at 0 K isn't a real one, which is more disordered and has many routes.", "lab_check": "This sort missed its lab check, of activation energies along wires' interfaces. Differences between liners or caps were off by 0.39 eV, or 128% of their measured size. Real liners and caps are often amorphous, and ours are crystals.", "clean_interface": {"method": "r²SCAN", "surface_cells_of_wire_and_partner": [1, 4], "angle_between_their_shortest_lattice_vectors_deg": 0.0, "wire_strain_percent": 0, "partner_principal_strains_percent": [-3.4, -3.4], "wire_thickness_A": 14.3, "partner_thickness_A": 9.7, "wire_atoms_in_a_full_layer": 12, "wire_atoms_added_at_the_interface": 0, "wires_outer_layers": [{"atoms": 12, "spacing_from_the_partners_first_layer_A": 2.33}], "pairs_across_the_interface": {"Al-N": {"shortest_A": 3.82}, "Al-Ti": {"shortest_A": 2.82, "within_3.37_A": {"pairs_per_nm2": 31.1, "mean_A": 2.82}}, "Sc-N": {"shortest_A": 4.02}, "Sc-Ti": {"shortest_A": 3.0, "within_3.96_A": {"pairs_per_nm2": 10.4, "mean_A": 3.0}}}, "work_of_separation_J_m2": 3.97, "work_of_parting_one_layer_within_the_wire_J_m2": 2.72, "found_by": "learned potentials' searches over translations and the number of the wire's formula units, with the lowest forms relaxed in r²SCAN. The orientation and termination were chosen, and the interface was kept sharp."}, "in_the_perfect_crystal": [{"defect": "B as an interstitial", "searched": {"PET-MAD": {"starts": 25, "forms": 2, "paths": 8}, "r²SCAN": {"forms": 2, "paths": 1}}, "forms": [{"form": "A", "B": {"neighbours_A": {"Al": [2.08, 2.08, 2.08, 2.08], "Sc": [2.21, 2.21]}, "next_atom_beyond_those_A": 3.59, "Voronoi_volume_A3": 9.5, "Bader_charge_e": -3.5}, "over_the_lowest_form_eV": {"r²SCAN": 0.0}}, {"form": "B", "B": {"neighbours_A": {"Al": [2.02, 2.25, 2.25, 2.25, 2.25]}, "next_atom_beyond_those_A": 2.95, "Voronoi_volume_A3": 11.6}, "atoms_between_sites": ["Al", "B"], "host_atoms_well_off_their_sites": 1, "over_the_lowest_form_eV": {"r²SCAN": 0.64}}], "main_hops": [{"hop": 1, "between_forms": ["A", "B"], "atoms_that_move_A": [["B", 2.32], ["Al", 0.92]], "B_at_the_top": {"neighbours_A": {"Al": [1.96, 1.96]}, "next_atom_beyond_those_A": 2.31, "Voronoi_volume_A3": 11.0, "Bader_charge_e": -2.91}, "top_over_its_two_ends_eV": {"r²SCAN": [1.74, 1.09]}, "top_over_the_lowest_form_eV": {"r²SCAN": 1.74}}], "lowest_route_in_any_direction": {"hops_in_a_repeat": 2, "repeat_A": 4.09, "highest_hop": 1, "migration_barrier_eV": {"r²SCAN": 1.74, "PBEsol": 1.64, "RPBE": 1.57}}}], "at_the_interface": [{"defect": "B as an interstitial", "searched": {"PET-MAD": {"starts": 67, "forms": 7, "paths": 42}, "r²SCAN": {"forms": 2, "paths": 1, "further_tops_looked_at": 1}}, "forms": [{"form": "A", "B": {"height_A": -0.2, "neighbours_A": {"Al": [2.06, 2.06], "Ti": [2.16, 2.16, 2.18], "Sc": [2.17], "N": [2.65]}, "next_atom_beyond_those_A": 3.48, "Voronoi_volume_A3": 9.7}, "over_the_lowest_form_eV": {"r²SCAN": 0.0}}, {"form": "B", "B": {"height_A": -0.29, "neighbours_A": {"Al": [2.06, 2.06, 2.06], "Ti": [2.21, 2.21, 2.21]}, "next_atom_beyond_those_A": 2.73, "Voronoi_volume_A3": 9.8}, "over_the_lowest_form_eV": {"r²SCAN": 0.04}}], "main_hops": [{"hop": 1, "between_forms": ["A", "B"], "atoms_that_move_A": [["B", 2.89]], "B_at_the_top": {"height_A": -0.22, "neighbours_A": {"Al": [1.93], "Ti": [1.95]}, "next_atom_beyond_those_A": 2.31, "Voronoi_volume_A3": 10.8}, "top_over_its_two_ends_eV": {"r²SCAN": [1.42, 1.38]}, "top_over_the_lowest_form_eV": {"r²SCAN": 1.42}}], "lowest_route_along_[10-1]": {"hops_in_a_repeat": 2, "repeat_A": {"[10-1]": 5.78, "[-12-1]": 0.0}, "highest_hop": 1, "migration_barrier_eV": {"r²SCAN": 1.42, "PBEsol": 1.42, "RPBE": 1.3}}, "lowest_route_along_[-12-1]": {"hops_in_a_repeat": 2, "repeat_A": {"[10-1]": 2.89, "[-12-1]": 5.01}, "highest_hop": 1, "migration_barrier_eV": {"r²SCAN": 1.42, "PBEsol": 1.42, "RPBE": 1.3}}}], "result": {"in the perfect crystal": {"migration_barrier_eV": {"r²SCAN": 1.74, "PBEsol": 1.64, "RPBE": 1.57}}, "along [10-1]": {"migration_barrier_eV": {"r²SCAN": 1.42, "PBEsol": 1.42, "RPBE": 1.3}}, "along [-12-1]": {"migration_barrier_eV": {"r²SCAN": 1.42, "PBEsol": 1.42, "RPBE": 1.3}}, "segregation_energy_eV_negative_if_bound": {"r²SCAN": -0.46, "PBEsol": -0.5, "RPBE": -0.41}, "easiest_top_over_the_lowest_state_in_the_perfect_crystal_eV": {"r²SCAN": 0.96, "PBEsol": 0.92, "RPBE": 0.89}, "easiest_direction_less_the_perfect_crystal_eV": {"r²SCAN": -0.32, "PBEsol": -0.22, "RPBE": -0.26}, "agreement": "The methods agree on the sign. In r²SCAN, PBEsol and RPBE the migration barrier is lower along the interface. They span 0.10 eV, or 31% of the largest.", "with_the_segregation_energy_counted": {"about": "That difference plus the segregation energy is the change in the activation energy of the flux that this defect carries, while it's dilute and in equilibrium with the perfect crystal. A strongly bound one soon fills its sites, and then gains less. Another defect may carry more.", "easiest_direction_less_the_perfect_crystal_eV": {"r²SCAN": -0.77, "PBEsol": -0.72, "RPBE": -0.67}, "agreement": "The methods agree on the sign. In r²SCAN, PBEsol and RPBE that flux has a lower activation energy along the interface. They span 0.10 eV, or 13% of the largest."}, "log10_rates": {"about": "The common logarithm of (kT/h) exp(−E/kT), per second, with that migration barrier as E. The prefactor is assumed, and entropies and correlation are left out, so it may be off by a few powers of ten. It's for a defect that is already there.", "at_100_C": {"easiest direction": {"r²SCAN": -6.3, "PBEsol": -6.3, "RPBE": -4.7, "spread": 1.6}, "perfect crystal": {"r²SCAN": -10.6, "PBEsol": -9.3, "RPBE": -8.3, "spread": 2.3}}, "at_400_C": {"easiest direction": {"r²SCAN": 2.5, "PBEsol": 2.5, "RPBE": 3.4, "spread": 0.9}, "perfect crystal": {"r²SCAN": 0.1, "PBEsol": 0.9, "RPBE": 1.4, "spread": 1.3}}}}, "structures": {"of": "B as an interstitial, at the interface, relaxed in r²SCAN", "cell_A": [[8.6688, 5.0049, 0.0], [-8.6688, 5.0049, 0.0], [0.0, 0.0, 23.9776]], "interface_at_z_A": 11.99, "symbols": "Sc Al Al Al N N N N Ti Ti Ti Ti Sc Al Al Al N N N N Ti Ti Ti Ti Sc Al Al Al N N N N Ti Ti Ti Ti Sc Al Al Al Sc Al Al Al Sc Al Al Al Sc Al Al Al Sc Al Al Al Ti Ti Ti Ti N N N N Ti Ti Ti Ti N N N N Ti Ti Ti Ti Sc Al Al Al Sc Al Al Al Sc Al Al Al Sc Al Al Al Sc Al Al Al Ti Ti Ti Ti N N N N Ti Ti Ti Ti N N N N Ti Ti Ti Ti Sc Al Al Al Sc Al Al Al Sc Al Al Al Sc Al Al Al Sc Al Al Al Ti Ti Ti Ti N N N N Ti Ti Ti Ti N N N N Ti Ti Ti Ti B", "lowest_form_A": [[1.44, 4.17, 23.0], [0.05, 1.64, 22.81], [-1.45, 4.23, 22.81], [2.84, 1.64, 22.81], [1.44, 0.84, 19.34], [2.9, 3.34, 19.35], [4.33, 0.85, 19.35], [-0.01, 3.34, 19.35], [0.01, 0.01, 20.51], [1.44, 2.5, 20.51], [2.88, 0.01, 20.51], [-1.45, 2.51, 20.58], [-1.45, 9.18, 23.0], [-2.84, 6.65, 22.81], [-4.34, 9.23, 22.81], [-0.05, 6.65, 22.81], [-1.45, 5.84, 19.34], [0.01, 8.34, 19.35], [1.44, 5.85, 19.35], [-2.9, 8.34, 19.35], [-2.88, 5.01, 20.51], [-1.45, 7.5, 20.51], [-0.01, 5.01, 20.51], [-4.34, 7.51, 20.58], [4.33, 9.18, 23.0], [2.94, 6.65, 22.81], [1.44, 9.23, 22.81], [5.73, 6.65, 22.81], [4.33, 5.84, 19.34], [5.79, 8.34, 19.35], [7.22, 5.85, 19.35], [2.88, 8.34, 19.35], [2.9, 5.01, 20.51], [4.33, 7.5, 20.51], [5.77, 5.01, 20.51], [1.44, 7.51, 20.58], [-1.44, 2.51, 1.27], [2.87, 0.02, 1.28], [1.44, 2.49, 1.29], [0.02, 0.02, 1.28], [1.44, 0.85, 3.63], [2.89, 3.35, 3.65], [4.33, 0.86, 3.64], [-0.01, 3.35, 3.65], [1.44, 4.19, 6.01], [-0.01, 1.69, 6.0], [-1.45, 4.19, 6.0], [2.9, 1.69, 6.0], [-1.44, 2.52, 8.39], [0.01, 5.01, 8.36], [1.44, 2.53, 8.34], [2.85, 5.02, 8.33], [1.44, 0.85, 10.64], [2.75, 3.34, 10.77], [4.33, 0.81, 10.86], [0.03, 3.38, 10.86], [2.89, 0.01, 13.16], [-1.45, 2.51, 13.1], [5.78, 0.01, 13.16], [1.43, 2.51, 13.18], [1.44, 4.16, 14.35], [-0.01, 1.67, 14.32], [-1.44, 4.17, 14.32], [2.87, 1.67, 14.35], [-0.01, 3.34, 15.56], [4.33, 0.84, 15.56], [2.87, 3.34, 15.59], [1.44, 0.83, 15.56], [1.44, 2.5, 16.84], [-0.0, 0.0, 16.84], [-1.45, 2.51, 16.84], [2.89, 0.0, 16.84], [0.0, 1.67, 18.11], [1.44, 4.18, 18.12], [2.88, 1.67, 18.12], [-1.45, 4.18, 18.12], [-4.33, 7.52, 1.27], [-0.02, 5.03, 1.28], [-1.44, 7.49, 1.29], [-2.87, 5.03, 1.28], [-1.44, 5.86, 3.63], [0.0, 8.35, 3.65], [1.44, 5.86, 3.64], [-2.9, 8.35, 3.65], [-1.44, 9.2, 6.01], [-2.9, 6.7, 6.0], [-4.34, 9.19, 5.99], [0.01, 6.7, 6.0], [-4.34, 7.53, 8.38], [-2.86, 10.02, 8.33], [-1.45, 7.54, 8.34], [-0.02, 10.02, 8.36], [-1.45, 5.85, 10.64], [-0.03, 8.38, 10.86], [1.42, 5.84, 10.84], [-2.76, 8.35, 10.77], [0.02, 5.0, 13.16], [-4.34, 7.5, 13.17], [2.9, 4.99, 13.18], [-1.44, 7.51, 13.18], [-1.44, 9.17, 14.35], [-2.88, 6.68, 14.35], [-4.34, 9.17, 14.43], [0.01, 6.68, 14.32], [-2.88, 8.34, 15.59], [1.45, 5.84, 15.55], [0.01, 8.34, 15.56], [-1.44, 5.84, 15.56], [-1.44, 7.51, 16.84], [-2.89, 5.01, 16.84], [-4.34, 7.51, 16.85], [0.0, 5.01, 16.84], [-2.89, 6.67, 18.12], [-1.44, 9.18, 18.12], [-0.0, 6.68, 18.12], [-4.34, 9.18, 18.12], [1.45, 7.52, 1.27], [5.76, 5.03, 1.28], [4.33, 7.49, 1.29], [2.91, 5.03, 1.28], [4.33, 5.86, 3.63], [5.78, 8.36, 3.65], [7.22, 5.86, 3.65], [2.88, 8.36, 3.65], [4.33, 9.21, 6.01], [2.88, 6.7, 5.99], [1.45, 9.2, 6.0], [5.79, 6.7, 5.99], [1.44, 7.53, 8.39], [2.9, 10.02, 8.36], [4.33, 7.59, 8.32], [5.76, 10.02, 8.36], [4.33, 5.93, 10.5], [5.73, 8.4, 10.86], [7.24, 5.84, 10.84], [2.94, 8.4, 10.86], [5.77, 4.99, 13.18], [1.45, 7.51, 13.1], [8.64, 5.0, 13.16], [4.33, 7.53, 13.17], [4.33, 9.18, 14.33], [2.89, 6.68, 14.33], [1.44, 9.17, 14.32], [5.78, 6.68, 14.33], [2.89, 8.35, 15.56], [7.22, 5.84, 15.56], [5.78, 8.35, 15.56], [4.33, 5.85, 15.58], [4.33, 7.52, 16.84], [2.89, 5.01, 16.85], [1.45, 7.51, 16.84], [5.78, 5.01, 16.85], [2.89, 6.68, 18.12], [4.33, 9.18, 18.12], [5.78, 6.68, 18.12], [1.44, 9.18, 18.12], [4.33, 4.18, 11.79]], "top_of_the_easiest_route_A": [[1.44, 4.17, 23.0], [0.05, 1.64, 22.81], [-1.45, 4.23, 22.81], [2.84, 1.64, 22.81], [1.44, 0.84, 19.34], [2.9, 3.34, 19.35], [4.33, 0.85, 19.35], [-0.01, 3.34, 19.35], [0.01, 0.01, 20.51], [1.44, 2.5, 20.51], [2.88, 0.01, 20.51], [-1.45, 2.51, 20.58], [-1.45, 9.18, 23.0], [-2.84, 6.65, 22.81], [-4.34, 9.23, 22.81], [-0.05, 6.65, 22.81], [-1.45, 5.84, 19.34], [0.01, 8.34, 19.35], [1.44, 5.85, 19.35], [-2.9, 8.34, 19.35], [-2.88, 5.01, 20.51], [-1.45, 7.5, 20.51], [-0.01, 5.01, 20.51], [-4.34, 7.51, 20.58], [4.33, 9.18, 23.0], [2.94, 6.65, 22.81], [1.44, 9.23, 22.81], [5.73, 6.65, 22.81], [4.33, 5.84, 19.34], [5.79, 8.34, 19.35], [7.22, 5.85, 19.35], [2.88, 8.34, 19.35], [2.9, 5.01, 20.51], [4.33, 7.5, 20.51], [5.77, 5.01, 20.51], [1.44, 7.51, 20.58], [-1.44, 2.46, 1.26], [2.88, -0.03, 1.28], [1.45, 2.44, 1.27], [0.03, -0.03, 1.28], [1.45, 0.75, 3.61], [2.9, 3.25, 3.62], [4.35, 0.75, 3.62], [0.0, 3.25, 3.63], [1.46, 4.05, 5.98], [-0.02, 1.55, 5.96], [-1.42, 4.06, 5.99], [2.91, 1.54, 5.94], [-1.44, 2.37, 8.37], [0.06, 4.83, 8.37], [1.43, 2.29, 8.22], [2.92, 4.84, 8.28], [1.38, 0.61, 10.6], [2.89, 2.82, 10.33], [4.36, 0.65, 10.82], [0.04, 3.22, 10.81], [2.89, 0.02, 13.15], [-1.44, 2.51, 13.1], [5.77, 0.01, 13.15], [1.51, 2.58, 13.08], [1.43, 4.18, 14.4], [0.01, 1.7, 14.3], [-1.45, 4.17, 14.32], [2.89, 1.7, 14.31], [-0.01, 3.34, 15.56], [4.34, 0.86, 15.55], [2.88, 3.34, 15.6], [1.44, 0.86, 15.54], [1.44, 2.51, 16.85], [-0.0, 0.02, 16.83], [-1.45, 2.51, 16.84], [2.88, 0.03, 16.85], [0.0, 1.68, 18.11], [1.44, 4.18, 18.13], [2.88, 1.68, 18.12], [-1.45, 4.18, 18.12], [-4.33, 7.46, 1.26], [-0.01, 4.97, 1.28], [-1.44, 7.44, 1.27], [-2.86, 4.97, 1.28], [-1.42, 5.76, 3.62], [0.02, 8.26, 3.64], [1.46, 5.77, 3.64], [-2.88, 8.26, 3.62], [-1.44, 9.05, 6.0], [-2.86, 6.55, 5.94], [-4.32, 9.07, 5.95], [0.04, 6.56, 5.99], [-4.26, 7.32, 8.22], [-2.86, 9.85, 8.35], [-1.4, 7.37, 8.35], [-0.03, 9.84, 8.34], [-1.39, 5.71, 10.65], [-0.08, 8.26, 10.86], [1.53, 5.56, 10.98], [-2.86, 8.22, 10.81], [0.0, 5.01, 13.19], [-4.37, 7.57, 13.1], [2.86, 5.11, 13.41], [-1.46, 7.52, 13.16], [-1.46, 9.19, 14.32], [-2.9, 6.69, 14.32], [-4.33, 9.19, 14.42], [-0.0, 6.7, 14.34], [-2.88, 8.36, 15.58], [1.42, 5.88, 15.62], [-0.01, 8.37, 15.56], [-1.45, 5.85, 15.56], [-1.44, 7.52, 16.84], [-2.89, 5.02, 16.84], [-4.33, 7.52, 16.85], [-0.01, 5.01, 16.85], [-2.89, 6.68, 18.12], [-1.45, 9.19, 18.12], [-0.01, 6.68, 18.12], [-4.34, 9.19, 18.12], [1.45, 7.46, 1.27], [5.76, 4.97, 1.28], [4.34, 7.44, 1.27], [2.92, 4.97, 1.28], [4.35, 5.76, 3.61], [5.8, 8.26, 3.64], [7.23, 5.76, 3.63], [2.89, 8.26, 3.64], [4.36, 9.07, 6.0], [2.9, 6.57, 5.99], [1.46, 9.05, 6.0], [5.79, 6.56, 5.99], [1.48, 7.34, 8.44], [2.93, 9.83, 8.35], [4.36, 7.4, 8.35], [5.8, 9.85, 8.36], [4.31, 5.69, 10.62], [5.73, 8.26, 10.85], [7.19, 5.69, 10.85], [2.95, 8.24, 10.87], [5.74, 5.0, 13.16], [1.43, 7.54, 13.12], [8.65, 5.02, 13.15], [4.33, 7.54, 13.19], [4.33, 9.2, 14.33], [2.88, 6.79, 14.42], [1.44, 9.2, 14.32], [5.79, 6.69, 14.33], [2.88, 8.39, 15.58], [7.22, 5.85, 15.55], [5.78, 8.37, 15.56], [4.35, 5.88, 15.61], [4.33, 7.54, 16.86], [2.88, 5.02, 16.86], [1.44, 7.54, 16.86], [5.79, 5.02, 16.85], [2.89, 6.68, 18.13], [4.34, 9.19, 18.12], [5.78, 6.68, 18.12], [1.44, 9.19, 18.12], [3.13, 4.07, 11.77]]}, "run_times": ["search for forms and paths on the learned potential PET-MAD (157 atoms): 805 s on 16 vCPUs (AMD EPYC).", "force constants on the learned potential PET-MAD, from which DFT's optimiser starts, 3 runs (157 atoms): 49 to 85 s each on 8 vCPUs (AMD EPYC).", "r²SCAN relaxations of forms, paths and saddles in the DFT code, 3 runs (157 atoms): 11 to 44 s each on one H100.", "search for forms and paths on the learned potential PET-MAD, 7 runs (109 to 157 atoms): 2 to 738 s each on 8 vCPUs (AMD EPYC, Intel Xeon).", "r²SCAN single point, with a search for lower electronic states, in the DFT code, 3 runs (157 atoms): 38 to 41 s each on one H100.", "PBEsol stresses of the perfect crystal, for its lattice, in the DFT code (4 atoms): 5 s on 16 vCPUs (AMD EPYC).", "PBEsol single point, with a search for lower electronic states, in the DFT code, 3 runs (157 atoms): 21 to 30 s each on one H100.", "RPBE stresses of the perfect crystal, for its lattice, in the DFT code (4 atoms): 5 s on 16 vCPUs (AMD EPYC).", "RPBE single point, with a search for lower electronic states, in the DFT code, 3 runs (157 atoms): 22 to 23 s each on one H100.", "r²SCAN single point, with a search for lower electronic states, in the DFT code (156 atoms): 36 s on one H200.", "PBEsol single point, with a search for lower electronic states, in the DFT code (156 atoms): 19 s on one H200.", "RPBE single point, with a search for lower electronic states, in the DFT code (156 atoms): 25 s on one H200.", "r²SCAN relaxations of forms, paths and saddles in the DFT code, 3 runs (109 atoms): 182 to 408 s each on 8 vCPUs (AMD EPYC 9755).", "r²SCAN single point, with a search for lower electronic states, in the DFT code, 4 runs (108 to 109 atoms): 378 to 564 s each on 8 vCPUs (AMD EPYC, AMD EPYC 9755).", "PBEsol single point, with a search for lower electronic states, in the DFT code, 3 runs (108 to 109 atoms): 115 to 190 s each on 8 vCPUs (AMD EPYC, AMD EPYC 9755).", "RPBE single point, with a search for lower electronic states, in the DFT code, 3 runs (108 to 109 atoms): 118 to 264 s each on 8 vCPUs (AMD EPYC, AMD EPYC 9755, Intel Xeon Platinum 8488C)."]}